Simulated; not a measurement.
{"series": "added HCl, on AlN(0001), with OH on three in four of the top Al atoms and H₂O on the rest", "what_changes": "the coverage", "about": "These values are gathered from the members' own records, and the series may have further members that aren't given here. A pair of members is compared in the methods that have both. The methods disagree on it if two put it in opposite orders, each by more than any stated margin, and it's otherwise too close to tell if one is within that margin. Signs are counted likewise. A percentage is null where the mean size is within the margin. Agreement between methods doesn't show that they're right.", "quantities": [{"quantity": "the mean energy of HCl(g) → HCl(surface, split or whole), in eV"}, {"quantity": "the rise of the vacuum level over the slab's inside, in eV", "methods_and_checks": ["r²SCAN+rVV10, on the lowest structures that a search on learned potentials and DFT's relaxations found. A mean or a change counts from the starting surface. RPBE, rev-vdW-DF2 and HSE06 are single points on the r²SCAN+rVV10 structures and lattice, and of those only rev-vdW-DF2 has dispersion. The cell keeps the untreated lattice, so a modified layer can be strained. Energies have no zero-point, thermal or spin–orbit terms, and none is a barrier. These values haven't been checked against measurements. A rebuilt layer's shift of levels depends on the structure that its search ended in, which all the methods share. In 76 such layers a second search moved it by a mean 22% (0.24 eV) in r²SCAN+rVV10, and by up to 2 eV, with a change of sign. It moved 78 plain overlayers' shifts by a mean 4%, and seven of those by 0.05 to 0.5 eV."], "members": [{"member": "1.0 per nm², or 1/12 for each (1×1) cell of the unreconstructed face", "note": "Its own record lists a doubt.", "r²SCAN+rVV10": 0.8, "RPBE": 0.79, "rev-vdW-DF2": 0.76, "HSE06": 0.81}, {"member": "2.0 per nm², or 1/6 for each (1×1) cell of the unreconstructed face", "note": "Its own record lists a doubt.", "rev-vdW-DF2": 1.23, "HSE06": 1.29}, {"member": "4.0 per nm², or 1/3 for each (1×1) cell of the unreconstructed face", "note": "Its own record lists a doubt.", "r²SCAN+rVV10": 1.0, "RPBE": 1.01, "rev-vdW-DF2": 0.95, "HSE06": 1.01}, {"member": "6.0 per nm², or 1/2 for each (1×1) cell of the unreconstructed face", "note": "Its own record lists a doubt.", "rev-vdW-DF2": 1.2}, {"member": "8.0 per nm², or 2/3 for each (1×1) cell of the unreconstructed face", "note": "Its own record lists a doubt.", "RPBE": 1.51, "rev-vdW-DF2": 1.45, "HSE06": 1.54}]}, {"quantity": "the energy to take off NH₃(g), in eV", "methods_and_checks": ["r²SCAN+rVV10. Each value is one local removal from the lowest structure that a search found, with ligands from within 5 Å. What stays behind was only relaxed, so a value is an upper bound, and can jump by several eV between members with the atom that was within reach and how well its hole heals. All the methods share those structures, so their agreement doesn't make such a jump a trend in etching. None has been checked against a measurement. RPBE, rev-vdW-DF2 and HSE06 are single points on the r²SCAN+rVV10 structures and lattice, and of those only rev-vdW-DF2 has dispersion. The cell keeps the untreated lattice, so a modified layer can be strained. Energies have no zero-point, thermal or spin–orbit terms, and none is a barrier."], "members": [{"member": "1.0 per nm², or 1/12 for each (1×1) cell of the unreconstructed face", "note": "Bonds cut: 4 Al–N and 3 O–H. It had none of its 3 ligands, and took 3 from other atoms. Its own record lists a doubt.", "RPBE": 0.5, "rev-vdW-DF2": 0.96, "HSE06": 0.91}, {"member": "2.0 per nm², or 1/6 for each (1×1) cell of the unreconstructed face", "note": "Bonds cut: 4 Al–N, 1 N–H and 2 O–H. It had none of its 3 ligands, and took 3 from other atoms. With the rest in its lowest known form it would be 1.51 eV in r²SCAN+rVV10. Its own record lists a doubt.", "RPBE": 2.15, "rev-vdW-DF2": 2.87, "HSE06": 2.93}, {"member": "4.0 per nm², or 1/3 for each (1×1) cell of the unreconstructed face", "note": "Bonds cut: 1 N–H, 3 Al–N and 1 O–H. It had 1 of its 3 ligands, and took 2 from other atoms. With the rest in its lowest known form it would be 2.14 eV in r²SCAN+rVV10. Its own record lists a doubt.", "RPBE": 1.51, "rev-vdW-DF2": 2.37, "HSE06": 2.18}, {"member": "6.0 per nm², or 1/2 for each (1×1) cell of the unreconstructed face", "note": "Bonds cut: 3 Al–N, 3 N–H and 1 O–H. It had 1 of its 3 ligands, but by the net change it left 1 of those behind, and took 3 from other atoms. Its own record lists a doubt.", "RPBE": 0.04, "rev-vdW-DF2": 0.84, "HSE06": 0.68}, {"member": "8.0 per nm², or 2/3 for each (1×1) cell of the unreconstructed face", "note": "Bonds cut: 4 Al–N and 3 O–H. It had none of its 3 ligands, and took 3 from other atoms. Its own record lists a doubt.", "RPBE": 0.39, "HSE06": 1.06}]}, {"quantity": "the energy to take off AlCl₃(g), in eV", "methods_and_checks": ["r²SCAN+rVV10. Each value is one local removal from the lowest structure that a search found, with ligands from within 5 Å. What stays behind was only relaxed, so a value is an upper bound, and can jump by several eV between members with the atom that was within reach and how well its hole heals. All the methods share those structures, so their agreement doesn't make such a jump a trend in etching. None has been checked against a measurement. RPBE, rev-vdW-DF2 and HSE06 are single points on the r²SCAN+rVV10 structures and lattice, and of those only rev-vdW-DF2 has dispersion. The cell keeps the untreated lattice, so a modified layer can be strained. Energies have no zero-point, thermal or spin–orbit terms, and none is a barrier."], "members": [{"member": "4.0 per nm², or 1/3 for each (1×1) cell of the unreconstructed face", "note": "Bonds cut: 3 Al–O and 2 Al–Cl. It had 1 of its 3 ligands, and took 2 from other atoms. Its own record lists a doubt.", "RPBE": 2.21, "rev-vdW-DF2": 3.6, "HSE06": 3.12}, {"member": "6.0 per nm², or 1/2 for each (1×1) cell of the unreconstructed face", "note": "Bonds cut: 2 Al–O and 1 Al–Cl. It had 2 of its 3 ligands, and took 1 from other atoms. Its own record lists a doubt.", "RPBE": 1.39, "rev-vdW-DF2": 3.11, "HSE06": 2.43}, {"member": "8.0 per nm², or 2/3 for each (1×1) cell of the unreconstructed face", "note": "Bonds cut: 4 Al–O. It had 1 of its 3 ligands, and took 2 from other atoms. Its own record lists a doubt.", "RPBE": 0.8, "rev-vdW-DF2": 2.88, "HSE06": 2.1}]}]}